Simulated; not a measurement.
{"series": "Solutes and the host's own atoms diffusing along the Σ11 (113)[1-10] symmetric tilt boundary of Ni (fcc)", "what_changes": "the moving element", "about": "These values are gathered from the members' own records, and the series may have further members that aren't given here. A pair of members is compared in the methods that have both. The methods disagree on it if two put it in opposite orders, each by more than any stated margin, and it's otherwise too close to tell if one is within that margin. Signs are counted likewise. A percentage is null where the mean size is within the margin. Agreement between methods doesn't show that they're right.", "quantities": [{"quantity": "activation energy in the easiest direction, in eV", "methods_and_checks": ["Each activation energy counts from the lowest state in its own cell, so a boundary that binds the mover can have a higher one than the crystal and still carry more. H, B, C, N and O were made to travel only as interstitials. This sort missed its lab check, of activation energies in metals. Differences between guests in one metal were off by 0.41 eV, or 148% of their measured size. Differences between metals' self-diffusion were off by 0.50 eV, or 54% of their measured size. Most guests' measurements are of the triple product, which includes segregation, and were compared with the route's top over the guest in the perfect crystal. The median of three of our higher-energy boundaries stood for a polycrystal. Each was taken in its easiest direction, though a real polycrystal needs the harder ones too."], "members": [{"member": "H"}, {"member": "B"}, {"member": "C"}, {"member": "P"}, {"member": "S"}, {"member": "Cr"}, {"member": "Ni's own atoms"}]}, {"quantity": "segregation energy of the lowest state, in eV (negative where it's bound)", "methods_and_checks": ["Each activation energy counts from the lowest state in its own cell, so a boundary that binds the mover can have a higher one than the crystal and still carry more. H, B, C, N and O were made to travel only as interstitials. This sort missed its lab check, of activation energies in metals. Differences between guests in one metal were off by 0.41 eV, or 148% of their measured size. Differences between metals' self-diffusion were off by 0.50 eV, or 54% of their measured size. Most guests' measurements are of the triple product, which includes segregation, and were compared with the route's top over the guest in the perfect crystal. The median of three of our higher-energy boundaries stood for a polycrystal. Each was taken in its easiest direction, though a real polycrystal needs the harder ones too."], "members": [{"member": "H"}, {"member": "B"}, {"member": "C"}, {"member": "P"}, {"member": "S"}, {"member": "Cr"}]}, {"quantity": "activation energy in the easiest direction less the perfect crystal's, in eV", "methods_and_checks": ["Each activation energy counts from the lowest state in its own cell, so a boundary that binds the mover can have a higher one than the crystal and still carry more. H, B, C, N and O were made to travel only as interstitials. This sort missed its lab check, of activation energies in metals. Differences between guests in one metal were off by 0.41 eV, or 148% of their measured size. Differences between metals' self-diffusion were off by 0.50 eV, or 54% of their measured size. Most guests' measurements are of the triple product, which includes segregation, and were compared with the route's top over the guest in the perfect crystal. The median of three of our higher-energy boundaries stood for a polycrystal. Each was taken in its easiest direction, though a real polycrystal needs the harder ones too."], "members": [{"member": "H"}, {"member": "B"}, {"member": "C"}, {"member": "P"}, {"member": "S"}, {"member": "Cr"}, {"member": "Ni's own atoms"}]}, {"quantity": "activation energy of that mover's dilute flux in the easiest direction less the perfect crystal's, in eV (with the segregation energy counted)", "methods_and_checks": ["Each activation energy counts from the lowest state in its own cell, so a boundary that binds the mover can have a higher one than the crystal and still carry more. H, B, C, N and O were made to travel only as interstitials. This sort missed its lab check, of activation energies in metals. Differences between guests in one metal were off by 0.41 eV, or 148% of their measured size. Differences between metals' self-diffusion were off by 0.50 eV, or 54% of their measured size. Most guests' measurements are of the triple product, which includes segregation, and were compared with the route's top over the guest in the perfect crystal. The median of three of our higher-energy boundaries stood for a polycrystal. Each was taken in its easiest direction, though a real polycrystal needs the harder ones too."], "members": [{"member": "H"}, {"member": "B"}, {"member": "C"}, {"member": "P"}, {"member": "S"}, {"member": "Cr"}]}]}